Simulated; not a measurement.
{"material": "Fd-3m Ag₂MoO₄(111) on R-3m Al₄C₃(0001)", "family": "junctions of semiconductors and insulators", "design": {"substrate": "Al4C3", "film": "Ag2MoO4", "fit": 1}, "method": "One abrupt interface between two stoichiometric slabs in vacuum, at 0 K, with the film strained to the substrate. Indices are on the axes of each space group's standard setting. Each crystal was relaxed beforehand in r²SCAN+rVV10 in VASP. The learned potential PET-MAD ranked its faces and endings, and with D3 chose the arrangement, and but for magnetic metals and some other magnets set the film's thinning and inner displacements and each slab's far face, which DFT holds as they are. r²SCAN+rVV10 in our DFT code (PAW, 480 eV, dipole correction) relaxed up to 6 Å on each side of the interface, and the same atoms of each slab alone, for up to three pairs of endings. The values are those of the pair with the highest work of separation less the cost of its two cuts, which is the potential's less what the bare slabs gain in DFT. Band edges are those of the unstrained bulk crystals in HSE06, plus any spin–orbit shift from r²SCAN in VASP, lined up by the atoms' potentials in each slab's middle, and followed to the interface along any field there.", "check_against_measurements": {"summary": "The valence offsets were compared with published measurements on 103 pairs, whatever face was measured, and the conduction offsets on 40, many of them derived from measured gaps. They were 0.91 and 0.93 eV off (root mean square). Half of the valence offsets were within 0.38 eV, but 19 missed by over 1 eV, and the worst by 3.9 eV. Sorted afterwards, those with a face that is said to be made neutral by a partly filled plane, or with a warning of a field, did no better than predicting no change, and those with a gap of over 6 eV were about 1.2 eV off. The work and the dipole are unchecked. About a fifth of the library was added after this comparison: most of its magnets, ordered alloys and semimetals, every crystal of over 24 atoms, and those with Pr, Nd or a noble gas.", "properties": {"valence offset": {"bar": "missed, with a mean error in a change of 0.92 eV, against a bar of 0.35 and 1.76 for predicting no change", "least_change_taken_as_resolved": "0.95 eV"}, "conduction offset": {"bar": "missed, with a mean error in a change of 0.70 eV, against a bar of 0.35 and 1.42 for predicting no change", "least_change_taken_as_resolved": "0.95 eV"}}}, "known_limit": "Our DFT code often warns that a k-mesh, which is shifted off Γ, lacks the crystal's symmetry. For 107 bulk crystals with that warning, the HSE06 gaps were within 0.1 eV of VASP's. Its effect on the slabs is untested.", "warnings": ["Nothing tests how far the two crystals would react in time, or whether this interface could be grown. Other faces, endings or oxygen contents can give very different values."], "caution": "Some of these results are doubtful; see the notes after them.", "substrate": {"formula": "Al4C3", "space_group": "R-3m", "lattice_lengths_A": [3.33, 3.33, 24.898], "face": "(0001)", "cells_in_the_ending": 1, "outer_planes_before_relaxing": "Al, C at 0.3 Å, Al at 2.2 Å", "on_the_relaxed_bare_face": "each element's outermost atom lies at a depth of 0.0 Å for Al and 0.2 Å for C", "hse06_gap_eV": 2.14, "r2scan_rvv10_gap_without_spin_orbit_coupling_eV": 1.67, "spin_orbit_coupling_included": false, "bare_ionisation_energy_eV": 4.65, "bare_electron_affinity_eV": 2.5}, "film": {"formula": "Ag2MoO4", "space_group": "Fd-3m", "lattice_lengths_A": [9.24, 9.24, 9.24], "face": "(111)", "cells_in_the_ending": 2, "outer_planes_before_relaxing": "Ag₃, O₈ at 1.4 Å, Mo₂ at 2.0 Å, Ag₂ at 2.7 Å", "on_the_relaxed_bare_face": "each element's outermost atom lies at a depth of 0.0 Å for O, 0.5 Å for Ag and 1.2 Å for Mo", "note": "The lattice lengths are the unstrained crystal's, and the bare levels the strained film's.", "hse06_gap_eV": 3.5, "r2scan_rvv10_gap_without_spin_orbit_coupling_eV": 2.34, "spin_orbit_coupling_included": true, "bare_ionisation_energy_eV": 6.92, "bare_electron_affinity_eV": 3.42}, "fit": "2 cells of Ag₂MoO₄(111) on 8 of Al₄C₃(0001), with [1-10] along [1-210], in 76.8 Å² and 280 atoms; the film is strained by +1.9% and +1.9% in the plane and −2.6% along its normal", "values": {"valence_offset_eV": -2.13, "conduction_offset_eV": -0.78, "work_of_separation_J_per_m2": 1.4, "shortest_distance_across_A": 1.92, "interface_dipole_eV": 0.14, "alignment": "staggered (type II), with the lower conduction edge in Ag₂MoO₄ and the higher valence edge in Al₄C₃"}, "standard_errors": {}, "definitions": {"valence_offset_eV": "The film's valence edge less the substrate's.", "conduction_offset_eV": "The film's conduction edge less the substrate's.", "work_of_separation_J_per_m2": "The energy to part the interface into two relaxed slabs, with the film still strained.", "shortest_distance_across_A": "The shortest distance between an atom of the substrate and one of the film.", "interface_dipole_eV": "How far joining raises the film's levels against the substrate's, from where a common vacuum level puts them."}, "search": ["the learned potential PET-MAD, with D3's dispersion, relaxed 32 placings of 2 pairs of endings, and has a work of separation of 1.49 J/m² for this one", "Al₄C₃ ends, before relaxing and in one cell of its face, in Al, C at 0.3 Å, Al at 2.2 Å", "Ag₂MoO₄(111) is made neutral by a partly filled outer plane, and ends, before relaxing and in 2 cells of its face, in Ag₃, O₈ at 1.4 Å, Mo₂ at 2.0 Å, Ag₂ at 2.7 Å"], "other_endings": ["in the same DFT with Ag₂MoO₄ ending in O₂, Ag at 1.1 Å, Mo₂ at 1.8 Å, O₆ at 2.4 Å, which ranks 0.73 J/m² behind: valence offset −1.96 eV, conduction offset −0.60 eV, dipole +1.46 eV and work of separation 0.74 J/m², with a bare ionisation energy of 8.06 eV for Ag₂MoO₄ and O–Al nearest across (its joined cell's furthest atom, of Ag, moved 1.60 Å; less sure, for next to no gap in the joined cell, a rearranged joined cell, a rearranged bare slab and the start of a reaction or of mixing)"], "bonding": "shortest distance across 1.92 Å (O–Al, the film's atom first); contacts within 1.17 times their covalent radii and 0.7 Å of both atoms' shortest: O–Al 5.2 per nm² at 1.92–1.98 Å, Ag–C 3.9 per nm² at 2.21–2.23 Å, Ag–Al 7.8 per nm² at 2.62–2.75 Å", "structure": {"cell_A": [[6.661, 0.0, 0.0], [0.0, 11.537, 0.0], [0.0, 0.0, 60.48]], "symbols": "Al C Al C Al C Al Al C Al C Al C Al Al C Al C Al C Al Al C Al C Al C Al Al C Al C Al C Al Al C Al C Al C Al Al C Al C Al C Al Al C Al C Al C Al Al C Al C Al C Al Al C Al C Al C Al Al C Al C Al C Al Al C Al C Al C Al Al C Al C Al C Al Al C Al C Al C Al Al C Al C Al C Al Al C Al C Al C Al Al C Al C Al C Al Al C Al C Al C Al Al C Al C Al C Al Al C Al C Al C Al Al C Al C Al C Al Al C Al C Al C Al Al C Al C Al C Al Al C Al C Al C Al Ag Ag Ag O O O O O O O O Mo Mo Ag Ag Mo Mo O O O O O O O O Ag Ag Ag Ag Ag Ag O O O O O O O O Mo Mo Ag Ag Mo Mo O O O O O O O O Ag Ag Ag Ag Ag Ag O O O O O O O O Mo Mo Ag Ag Mo Mo O O O O O O O O Ag Ag Ag Ag Ag Ag O O O O O O O O Mo Mo Ag Ag Mo Mo O O O O O O O O Ag Ag Ag", "substrate_atoms": 168, "positions_from_the_learned_potential_A": [[6.66, 1.92, 7.5], [6.66, 11.53, 7.73], [0.0, 11.53, 9.67], [6.66, 1.92, 10.68], [1.67, 0.96, 11.66], [1.67, 0.96, 13.57], [6.66, 1.92, 13.91], [1.67, 0.96, 15.73], [0.0, 1.92, 16.07], [0.0, 1.92, 17.98], [1.67, 0.96, 18.97], [1.67, 2.88, 19.96], [1.67, 2.88, 21.87], [1.67, 0.96, 22.21], [3.33, 0.0, 24.03], [1.67, 0.96, 24.36], [1.67, 0.99, 26.28], [6.64, 11.53, 27.24], [6.62, 1.9, 28.27], [6.66, 1.91, 30.18], [5.05, 2.89, 30.66], [3.33, 1.92, 7.5], [3.33, 11.53, 7.73], [3.33, 11.53, 9.67], [3.33, 1.92, 10.68], [5.0, 0.96, 11.66], [5.0, 0.96, 13.57], [3.33, 1.92, 13.91], [5.0, 0.96, 15.73], [3.33, 1.92, 16.07], [3.33, 1.92, 17.98], [5.0, 0.96, 18.97], [5.0, 2.88, 19.96], [5.0, 2.88, 21.87], [5.0, 0.96, 22.21], [6.66, 0.0, 24.03], [5.0, 0.96, 24.36], [4.98, 0.97, 26.28], [3.34, 0.01, 27.29], [3.34, 1.98, 28.26], [3.34, 1.96, 30.19], [1.6, 2.95, 30.33], [1.66, 4.8, 7.5], [1.66, 2.88, 7.73], [1.67, 2.88, 9.67], [1.67, 4.8, 10.68], [3.33, 3.84, 11.66], [3.33, 3.85, 13.57], [1.67, 4.81, 13.91], [3.33, 3.85, 15.73], [1.67, 4.81, 16.07], [1.67, 4.81, 17.98], [3.33, 3.85, 18.97], [3.33, 5.77, 19.96], [3.33, 5.77, 21.87], [3.33, 3.85, 22.21], [5.0, 2.88, 24.03], [3.33, 3.85, 24.36], [3.34, 3.86, 26.28], [1.67, 2.89, 27.26], [1.67, 4.86, 28.24], [1.68, 4.84, 30.14], [0.04, 5.72, 30.65], [6.66, 7.69, 7.5], [6.66, 5.76, 7.73], [0.0, 5.76, 9.67], [6.66, 7.69, 10.68], [1.67, 6.73, 11.66], [1.67, 6.73, 13.57], [6.66, 7.69, 13.91], [1.67, 6.73, 15.73], [0.0, 7.69, 16.07], [0.0, 7.69, 17.98], [1.67, 6.73, 18.97], [1.67, 8.65, 19.96], [1.67, 8.65, 21.87], [1.67, 6.73, 22.21], [3.33, 5.77, 24.03], [1.67, 6.73, 24.36], [1.66, 6.73, 26.26], [6.66, 5.78, 27.26], [0.02, 7.65, 28.26], [0.03, 7.68, 30.2], [4.97, 8.61, 30.29], [4.99, 4.8, 7.5], [4.99, 2.88, 7.73], [5.0, 2.88, 9.67], [5.0, 4.8, 10.68], [0.0, 3.84, 11.66], [6.66, 3.85, 13.57], [5.0, 4.81, 13.91], [6.66, 3.85, 15.73], [5.0, 4.81, 16.07], [5.0, 4.81, 17.98], [6.66, 3.85, 18.97], [6.66, 5.77, 19.96], [6.66, 5.77, 21.87], [6.66, 3.85, 22.21], [1.67, 2.88, 24.03], [0.0, 3.85, 24.36], [6.65, 3.85, 26.29], [4.99, 2.89, 27.26], [5.0, 4.81, 28.34], [5.0, 4.82, 30.25], [3.31, 5.77, 30.66], [3.33, 7.69, 7.5], [3.33, 5.76, 7.73], [3.33, 5.76, 9.67], [3.33, 7.69, 10.68], [5.0, 6.73, 11.66], [5.0, 6.73, 13.57], [3.33, 7.69, 13.91], [5.0, 6.73, 15.73], [3.33, 7.69, 16.07], [3.33, 7.69, 17.98], [5.0, 6.73, 18.97], [5.0, 8.65, 19.96], [5.0, 8.65, 21.87], [5.0, 6.73, 22.21], [6.66, 5.77, 24.03], [5.0, 6.73, 24.36], [5.01, 6.71, 26.28], [3.34, 5.77, 27.23], [3.33, 7.63, 28.22], [3.33, 7.66, 30.13], [1.73, 8.67, 30.34], [1.66, 10.57, 7.5], [1.66, 8.65, 7.73], [1.67, 8.65, 9.67], [1.67, 10.57, 10.68], [3.33, 9.61, 11.66], [3.33, 9.61, 13.57], [1.67, 10.58, 13.91], [3.33, 9.61, 15.73], [1.67, 10.58, 16.07], [1.67, 10.58, 17.98], [3.33, 9.61, 18.97], [3.33, 11.54, 19.96], [3.33, 11.54, 21.87], [3.33, 9.61, 22.21], [5.0, 8.65, 24.03], [3.33, 9.61, 24.36], [3.34, 9.62, 26.29], [1.66, 8.65, 27.25], [1.62, 10.59, 28.23], [1.67, 10.58, 30.14], [0.07, 0.03, 30.72], [4.99, 10.57, 7.5], [4.99, 8.65, 7.73], [5.0, 8.65, 9.67], [5.0, 10.57, 10.68], [0.0, 9.61, 11.66], [6.66, 9.61, 13.57], [5.0, 10.58, 13.91], [6.66, 9.61, 15.73], [5.0, 10.58, 16.07], [5.0, 10.58, 17.98], [6.66, 9.61, 18.97], [6.66, 11.54, 19.96], [6.66, 11.54, 21.87], [6.66, 9.61, 22.21], [1.67, 8.65, 24.03], [0.0, 9.61, 24.36], [6.65, 9.6, 26.27], [5.01, 8.66, 27.29], [5.04, 10.6, 28.27], [5.04, 10.59, 30.21], [3.32, 0.02, 30.27], [3.06, 11.19, 51.81], [0.24, 8.13, 52.32], [6.28, 5.26, 52.42], [6.53, 1.31, 51.12], [0.96, 3.91, 51.55], [2.72, 1.64, 51.25], [2.25, 7.02, 52.03], [3.8, 9.36, 52.36], [5.15, 6.98, 52.98], [0.83, 9.98, 51.33], [4.2, 4.98, 51.22], [1.17, 2.37, 50.72], [3.89, 7.68, 51.86], [1.09, 6.26, 50.2], [4.55, 1.08, 49.91], [0.56, 10.09, 49.59], [4.36, 4.91, 49.49], [1.14, 2.66, 48.93], [4.37, 7.68, 50.17], [1.8, 11.13, 48.91], [0.81, 8.46, 48.91], [5.58, 10.71, 49.18], [5.93, 5.62, 48.94], [4.4, 3.2, 49.01], [2.91, 5.64, 48.74], [2.72, 7.68, 47.67], [1.03, 4.65, 47.54], [5.65, 7.69, 47.68], [6.03, 1.84, 47.57], [4.05, 10.27, 47.7], [2.8, 1.7, 47.65], [6.29, 9.67, 46.25], [1.02, 0.65, 46.23], [2.5, 9.63, 46.23], [2.96, 3.9, 46.25], [4.35, 6.41, 46.23], [5.83, 3.87, 46.23], [1.03, 6.64, 46.19], [4.36, 0.87, 46.19], [1.06, 10.5, 45.64], [4.39, 4.73, 45.64], [1.04, 2.8, 45.02], [4.38, 8.57, 45.02], [1.02, 6.63, 44.4], [4.35, 0.87, 44.4], [1.05, 10.5, 43.85], [4.39, 4.73, 43.85], [2.46, 7.47, 43.8], [1.06, 4.95, 43.81], [6.25, 7.51, 43.81], [5.79, 1.7, 43.8], [4.39, 10.72, 43.81], [2.92, 1.74, 43.81], [2.71, 3.76, 42.42], [1.04, 0.88, 42.43], [6.04, 3.76, 42.42], [6.04, 9.53, 42.42], [4.37, 6.65, 42.43], [2.71, 9.53, 42.42], [6.29, 5.83, 41.06], [1.02, 8.34, 41.03], [2.5, 5.79, 41.03], [2.96, 0.06, 41.06], [4.35, 2.57, 41.03], [5.83, 0.02, 41.03], [1.03, 2.79, 40.99], [4.36, 8.56, 40.99], [1.06, 6.66, 40.45], [4.39, 0.89, 40.45], [1.04, 10.49, 39.83], [4.38, 4.73, 39.83], [1.02, 2.79, 39.2], [4.35, 8.56, 39.2], [1.05, 6.65, 38.66], [4.39, 0.89, 38.66], [2.46, 3.62, 38.6], [1.06, 1.11, 38.62], [6.25, 3.66, 38.62], [5.79, 9.39, 38.6], [4.39, 6.88, 38.62], [2.92, 9.43, 38.62], [2.64, 11.42, 37.25], [1.17, 8.65, 37.24], [6.06, 11.39, 37.35], [5.93, 5.57, 37.13], [4.38, 3.05, 37.26], [2.88, 5.6, 37.32], [6.22, 2.26, 35.86], [1.22, 4.7, 35.82], [2.51, 2.09, 36.06], [3.11, 7.43, 35.77], [4.28, 10.08, 35.98], [6.02, 7.75, 36.1], [0.74, 11.12, 35.46], [4.95, 4.86, 34.75], [1.13, 2.97, 35.36], [4.54, 8.43, 35.39], [1.72, 6.34, 34.14], [4.62, 0.93, 35.07], [1.36, 10.78, 33.86], [4.98, 4.82, 33.03], [1.29, 2.84, 33.62], [4.8, 8.51, 33.63], [3.0, 11.53, 33.72], [1.54, 9.03, 33.75], [0.2, 11.41, 32.63], [6.55, 5.66, 32.59], [4.95, 3.07, 32.59], [3.45, 5.69, 32.57], [0.03, 8.15, 32.35], [4.4, 10.29, 32.31], [2.75, 1.88, 32.31]], "relaxed_positions_A": [[6.66, 1.92, 7.5], [6.66, 11.53, 7.73], [0.0, 11.53, 9.67], [6.66, 1.92, 10.68], [1.67, 0.96, 11.66], [1.67, 0.96, 13.57], [6.66, 1.92, 13.91], [1.67, 0.96, 15.73], [0.0, 1.92, 16.07], [0.0, 1.92, 17.98], [1.67, 0.96, 18.97], [1.67, 2.88, 19.96], [1.67, 2.88, 21.87], [1.67, 0.96, 22.21], [3.33, 0.0, 24.03], [1.67, 0.96, 24.36], [1.67, 0.99, 26.28], [6.65, 11.53, 27.25], [6.63, 1.9, 28.29], [6.66, 1.9, 30.2], [5.05, 2.88, 30.67], [3.33, 1.92, 7.5], [3.33, 11.53, 7.73], [3.33, 11.53, 9.67], [3.33, 1.92, 10.68], [5.0, 0.96, 11.66], [5.0, 0.96, 13.57], [3.33, 1.92, 13.91], [5.0, 0.96, 15.73], [3.33, 1.92, 16.07], [3.33, 1.92, 17.98], [5.0, 0.96, 18.97], [5.0, 2.88, 19.96], [5.0, 2.88, 21.87], [5.0, 0.96, 22.21], [6.66, 0.0, 24.03], [5.0, 0.96, 24.36], [4.99, 0.97, 26.28], [3.34, 0.01, 27.29], [3.34, 1.98, 28.26], [3.34, 1.96, 30.19], [1.61, 2.94, 30.36], [1.66, 4.8, 7.5], [1.66, 2.88, 7.73], [1.67, 2.88, 9.67], [1.67, 4.8, 10.68], [3.33, 3.84, 11.66], [3.33, 3.85, 13.57], [1.67, 4.81, 13.91], [3.33, 3.85, 15.73], [1.67, 4.81, 16.07], [1.67, 4.81, 17.98], [3.33, 3.85, 18.97], [3.33, 5.77, 19.96], [3.33, 5.77, 21.87], [3.33, 3.85, 22.21], [5.0, 2.88, 24.03], [3.33, 3.85, 24.36], [3.34, 3.87, 26.28], [1.67, 2.89, 27.27], [1.68, 4.85, 28.26], [1.68, 4.83, 30.16], [0.04, 5.72, 30.66], [6.66, 7.69, 7.5], [6.66, 5.76, 7.73], [0.0, 5.76, 9.67], [6.66, 7.69, 10.68], [1.67, 6.73, 11.66], [1.67, 6.73, 13.57], [6.66, 7.69, 13.91], [1.67, 6.73, 15.73], [0.0, 7.69, 16.07], [0.0, 7.69, 17.98], [1.67, 6.73, 18.97], [1.67, 8.65, 19.96], [1.67, 8.65, 21.87], [1.67, 6.73, 22.21], [3.33, 5.77, 24.03], [1.67, 6.73, 24.36], [1.66, 6.73, 26.26], [6.66, 5.78, 27.27], [0.03, 7.65, 28.26], [0.03, 7.67, 30.2], [4.97, 8.61, 30.28], [4.99, 4.8, 7.5], [4.99, 2.88, 7.73], [5.0, 2.88, 9.67], [5.0, 4.8, 10.68], [0.0, 3.84, 11.66], [6.66, 3.85, 13.57], [5.0, 4.81, 13.91], [6.66, 3.85, 15.73], [5.0, 4.81, 16.07], [5.0, 4.81, 17.98], [6.66, 3.85, 18.97], [6.66, 5.77, 19.96], [6.66, 5.77, 21.87], [6.66, 3.85, 22.21], [1.67, 2.88, 24.03], [0.0, 3.85, 24.36], [6.65, 3.85, 26.29], [4.99, 2.89, 27.28], [5.0, 4.81, 28.37], [5.0, 4.81, 30.29], [3.31, 5.77, 30.67], [3.33, 7.69, 7.5], [3.33, 5.76, 7.73], [3.33, 5.76, 9.67], [3.33, 7.69, 10.68], [5.0, 6.73, 11.66], [5.0, 6.73, 13.57], [3.33, 7.69, 13.91], [5.0, 6.73, 15.73], [3.33, 7.69, 16.07], [3.33, 7.69, 17.98], [5.0, 6.73, 18.97], [5.0, 8.65, 19.96], [5.0, 8.65, 21.87], [5.0, 6.73, 22.21], [6.66, 5.77, 24.03], [5.0, 6.73, 24.36], [5.01, 6.7, 26.28], [3.34, 5.76, 27.24], [3.33, 7.63, 28.23], [3.34, 7.66, 30.14], [1.74, 8.66, 30.34], [1.66, 10.57, 7.5], [1.66, 8.65, 7.73], [1.67, 8.65, 9.67], [1.67, 10.57, 10.68], [3.33, 9.61, 11.66], [3.33, 9.61, 13.57], [1.67, 10.58, 13.91], [3.33, 9.61, 15.73], [1.67, 10.58, 16.07], [1.67, 10.58, 17.98], [3.33, 9.61, 18.97], [3.33, 11.54, 19.96], [3.33, 11.54, 21.87], [3.33, 9.61, 22.21], [5.0, 8.65, 24.03], [3.33, 9.61, 24.36], [3.34, 9.61, 26.29], [1.66, 8.64, 27.26], [1.62, 10.59, 28.23], [1.68, 10.57, 30.14], [0.08, 0.02, 30.7], [4.99, 10.57, 7.5], [4.99, 8.65, 7.73], [5.0, 8.65, 9.67], [5.0, 10.57, 10.68], [0.0, 9.61, 11.66], [6.66, 9.61, 13.57], [5.0, 10.58, 13.91], [6.66, 9.61, 15.73], [5.0, 10.58, 16.07], [5.0, 10.58, 17.98], [6.66, 9.61, 18.97], [6.66, 11.54, 19.96], [6.66, 11.54, 21.87], [6.66, 9.61, 22.21], [1.67, 8.65, 24.03], [0.0, 9.61, 24.36], [6.65, 9.59, 26.27], [5.01, 8.65, 27.3], [5.05, 10.6, 28.26], [5.04, 10.59, 30.21], [3.32, 0.01, 30.25], [3.0, 11.2, 51.76], [0.18, 8.13, 52.27], [6.22, 5.26, 52.37], [6.47, 1.31, 51.07], [0.9, 3.92, 51.5], [2.66, 1.65, 51.2], [2.19, 7.03, 51.98], [3.74, 9.36, 52.31], [5.09, 6.99, 52.93], [0.78, 9.99, 51.28], [4.14, 4.99, 51.17], [1.11, 2.38, 50.66], [3.84, 7.69, 51.81], [1.03, 6.26, 50.15], [4.5, 1.09, 49.86], [0.51, 10.09, 49.54], [4.31, 4.92, 49.44], [1.08, 2.66, 48.88], [4.31, 7.68, 50.11], [1.74, 11.14, 48.86], [0.75, 8.46, 48.86], [5.52, 10.71, 49.13], [5.87, 5.62, 48.89], [4.34, 3.21, 48.96], [2.85, 5.65, 48.69], [2.66, 7.69, 47.62], [0.97, 4.65, 47.49], [5.59, 7.69, 47.62], [5.97, 1.84, 47.52], [4.0, 10.28, 47.65], [2.74, 1.71, 47.6], [6.23, 9.68, 46.2], [0.96, 0.65, 46.18], [2.44, 9.64, 46.18], [2.9, 3.91, 46.2], [4.29, 6.42, 46.18], [5.77, 3.87, 46.18], [0.97, 6.64, 46.14], [4.3, 0.87, 46.14], [1.0, 10.51, 45.59], [4.33, 4.74, 45.59], [0.99, 2.81, 44.97], [4.32, 8.58, 44.97], [0.97, 6.64, 44.35], [4.3, 0.87, 44.35], [1.0, 10.51, 43.8], [4.33, 4.74, 43.8], [2.4, 7.47, 43.75], [1.01, 4.96, 43.76], [6.19, 7.51, 43.76], [5.73, 1.7, 43.75], [4.34, 10.73, 43.76], [2.86, 1.74, 43.76], [2.65, 3.77, 42.37], [0.98, 0.89, 42.37], [5.98, 3.77, 42.37], [5.98, 9.54, 42.37], [4.31, 6.65, 42.37], [2.65, 9.54, 42.37], [6.23, 5.83, 41.01], [0.96, 8.34, 40.98], [2.44, 5.79, 40.98], [2.9, 0.06, 41.01], [4.29, 2.57, 40.98], [5.77, 0.02, 40.98], [0.97, 2.8, 40.94], [4.3, 8.57, 40.94], [1.0, 6.66, 40.4], [4.33, 0.89, 40.4], [0.99, 10.5, 39.78], [4.32, 4.73, 39.78], [0.97, 2.79, 39.15], [4.3, 8.56, 39.15], [1.0, 6.66, 38.61], [4.33, 0.89, 38.61], [2.4, 3.63, 38.55], [1.01, 1.11, 38.57], [6.19, 3.67, 38.57], [5.73, 9.39, 38.55], [4.34, 6.88, 38.57], [2.86, 9.44, 38.57], [2.63, 11.45, 37.13], [1.18, 8.6, 37.14], [5.92, 11.44, 37.25], [5.9, 5.56, 36.99], [4.36, 3.03, 37.17], [2.83, 5.6, 37.26], [6.24, 2.26, 35.82], [1.23, 4.71, 35.76], [2.52, 2.11, 36.04], [3.09, 7.4, 35.76], [4.25, 10.06, 36.0], [6.01, 7.74, 36.07], [0.7, 11.11, 35.52], [4.96, 4.86, 34.75], [1.15, 2.98, 35.31], [4.52, 8.42, 35.39], [1.71, 6.39, 34.03], [4.68, 1.08, 34.8], [1.35, 10.76, 33.92], [4.98, 4.81, 33.02], [1.33, 2.84, 33.59], [4.76, 8.52, 33.64], [3.0, 11.49, 33.83], [1.5, 9.02, 33.83], [0.23, 11.4, 32.67], [6.55, 5.65, 32.6], [4.96, 3.05, 32.62], [3.45, 5.68, 32.58], [0.03, 8.19, 32.35], [4.41, 10.34, 32.34], [2.83, 1.73, 32.33]], "largest_force_eV_per_A": 0.043}, "notes_on_the_results": {"warnings": ["Ag₂MoO₄'s bare levels, and so the dipole, are those of its partly filled plane, and may be far from a real surface's. So may the line-up, where the crystals hardly bond.", "The joined cell has rearranged, moving an atom of O in Ag₂MoO₄ by 1.2 Å, and another search could end elsewhere.", "Alone, the slab of Ag₂MoO₄ has rearranged, moving an atom of O by 1.8 Å. Its bare levels are that slab's, and the work is measured against it."]}, "run_times": ["structure search with the learned potential PET-MAD and D3 (280 atoms): 1,219 s on 16 vCPUs (AMD EPYC).", "r²SCAN+rVV10 potentials and edges of a bulk crystal in our DFT code, 2 runs (7 to 14 atoms): 5 to 8 s each on 16 vCPUs (AMD EPYC, Intel Xeon).", "HSE06 band edges of a bulk crystal in our DFT code, 2 runs (7 to 14 atoms): 13 to 17 s each on 16 vCPUs (AMD EPYC).", "r²SCAN+rVV10 relaxation of a slab in our DFT code, 5 runs (112 to 280 atoms): 142 to 3,474 s each on 16 vCPUs (Intel Xeon).", "r²SCAN+rVV10 single point of a slab in our DFT code, 5 runs (112 to 280 atoms): 94 to 918 s each on 16 vCPUs (Intel Xeon)."]}